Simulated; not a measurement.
{"formula": "Fr2(OH)Br", "space_group": "P2_1/m", "property": "Bader charges", "method": {"name": "r²SCAN+rVV10, with Bader's analysis of the density", "program": "our DFT code", "known_error": "In our tests on over 100 crystals, our DFT code's and VASP's mean charges of an element differed by 0.01 e in the median, and by about 0.3 e at most, in perchlorates, where our DFT code's match a calculation with all the electrons."}, "notes": ["A Bader charge is not an oxidation state: in a salt it's usually smaller, and in an alloy it also counts how the atoms share the space.", "Our own script averages the atoms' charges, and gives any maximum of the density on a bond between two like atoms of a non-metal or metalloid to those atoms.", "The values leave out spin–orbit coupling.", "The remaining notes are on the crystal's structure and ground state.", "Nearly all the compounds of Fr from which the hull is built are copies of like elements' compounds, so a missing competing phase is likelier than usual.", "The gap in r²SCAN+rVV10 is typically 20 to 30% too narrow, by our tests."], "values": {"mean_charges_e": {"Fr": 0.84, "O": -1.34, "H": 0.49, "Br": -0.84}, "mean_basin_volumes_Å3": {"Fr": 43.2, "O": 20.2, "H": 4.4, "Br": 44.8}}, "structure": {"cell": {"a": 7.266, "b": 4.705, "c": 9.687, "beta": 108.76}, "sites": [["Fr", "2e", 0.2016, 0.25, 0.3834], ["Fr", "2e", 0.2253, 0.25, 0.9612], ["O", "2e", 0.8067, 0.25, 0.8313], ["H", "2e", 0.6664, 0.25, 0.7925], ["Br", "2e", 0.6658, 0.25, 0.3031]], "relaxed_in": "r²SCAN+rVV10", "starting_structure": "a guess, made by putting other elements into another crystal's structure, with its cell estimated from like compounds, by learned potentials and a fit to DFT's volumes"}, "ground_state": {"method": "r²SCAN+rVV10", "program": "our DFT code", "energy_above_hull_meV_per_atom": 24, "magnetic_order": "none"}, "run_times": {"this_property": ["Our DFT code, r²SCAN+rVV10 single point with Bader charges (10 atoms, 120 k-points): 72 s on 4 vCPUs (Intel Xeon)."]}}